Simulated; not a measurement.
{"property": "nucleation of a metal on a surface: a small cluster, flat against heaped", "metal": "In", "atoms": 2, "substrate": "TiN(111), with a full layer of F in the places of the next N", "series": ["In clusters on TiN(111), with a full layer of F in the places of the next N, by the number of atoms", "Clusters of 2 atoms on TiN(111), with a full layer of F in the places of the next N, by the metal", "Clusters of 2 In atoms, by the substrate"], "slab": "The slab was cut from the bulk crystal, with 7 atomic layers, of which 4 are Ti. The lowest 3 are held at the bulk's places. A held layer of O covers its back. Its cell has 108 atoms. The full, ordered layer is an idealised ending.", "method": "Plane-wave PAW DFT, with a dipole correction, a 3×3 k-mesh and 0.15 eV of Gaussian smearing, from which the energies are extrapolated to none. r²SCAN+rVV10 (cutoff 570 eV) chose the structures. RPBE (510 eV) and PBEsol (510 eV) relaxed those again wherever they give a value, with no wider search. All are on r²SCAN+rVV10's lattice. In the DFT code each final energy had a search for lower electronic states with collinear spins, which doesn't try every magnetic order. There is no spin–orbit, zero-point or thermal term, and no vibrations were calculated. The free atom is in each method's lowest state, which needn't be the real atom's.", "search": "The learned potentials PET-MAD-S v1.6.0 and PET-OMat-S v1.0.0 (with D3) and a third one relaxed 350 random, grown and altered starts, and any that split or came within 4.3 Å of its periodic image was dropped. r²SCAN+rVV10 at 450 eV on a 2×2 k-mesh shifted off Γ began to relax 9 of their low structures, and went on with 5, of which 2 had the full settings. A potential also chose some of the relaxations' steps, but every structure here ends on DFT's own forces (at most 0.06 eV/Å, or 0.08 in the other relaxed methods).", "definitions": "A cluster is heaped if an atom sits on top of others, or stands over 1.2 Å above one and clearly further from the slab, so an upright one counts. Any other is called flat, and can be tilted, puckered or even three-dimensional. Either may be a saddle. One under which a bond of the slab has parted counts apart, as reacted. Reactions, alloying and defects weren't searched for. But for their difference, the energies are of the lower of flat and heaped, and a positive binding is a gain.", "known_errors": "This method missed our own marks against measurements. In r²SCAN+rVV10, dimers' binding on metals had a median error of 47% (0.09 eV; always guessing the measured median gives 34%), too strong in 6 of 14, with the right sign in 10 of 11 changes over 0.1 eV. Lone atoms' binding, nearly all on metals, had a median error of 26% (0.53 eV; always guessing the measured median gives 15%), too strong in 21 of 26, with the right sign in 48 of 62 changes over 0.1 eV. Whether the flat cluster of six is the lower gave the observed wetting in 50 of 59 pairs, and wrongly said 'wets' in 9 and 'does not wet' in 0, while guessing that metals alone are wetted gets 50. No nitride, silica or passivated face was among these. A search of twice the effort from another seed, on 25 random pairs of this sort, ended over 0.1 eV lower for 8 of 129 structures and as much higher for 1 (by at most 1.2 eV, or 11% of that one's binding against free atoms). It found 6 forms that the first hadn't, and missed 3. With a denser mesh (and a metal one layer thicker) or a wider sheet, the binding per atom of 12 clusters of four against free atoms moved by at most 0.09 eV (2%). Heaped less flat moved by at most 0.11 eV (10% of its mean size), but for one case whose new search missed the lowest heap, by 2.0 eV.", "energies_eV": {"binding per atom, against lone adatoms": {"r²SCAN+rVV10": 0.16, "RPBE": 0.05, "PBEsol": 0.07}, "binding of the last atom, against a lone adatom": {"r²SCAN+rVV10": 0.32, "RPBE": 0.09, "PBEsol": 0.15}, "binding per atom, against free atoms": {"r²SCAN+rVV10": 1.07, "RPBE": 0.78, "PBEsol": 0.99}}, "agreement_on_the_sign": {"binding per atom, against lone adatoms": "all 3 methods agree"}, "forms_not_found": {"heaped": "Of the heaped structures that r²SCAN+rVV10 followed, 1 became flat."}, "structures_in_r²SCAN+rVV10": {"surface_cell_ang": [[10.35, 0.0], [-5.17, 8.96]], "flat": {"shape": "a line", "raised_atoms": 0, "distances_between_neighbours_ang": [3.28], "each_atom's_nearest_in_the_slab_ang": ["F 2.69, F 2.70", "F 2.49"], "heights_over_the_clean_slab's_highest_atom_but_H_ang": [2.39, 2.45], "largest_move_of_a_slab_atom_but_H_ang": 0.13, "bader_charge_e": 0.76, "atoms'_Hirshfeld_moments_muB": [0.5, 0.6], "moment_of_the_cell_muB": 1.3, "work_function_eV": 2.97, "binding_within_the_cluster_lifted_off_and_frozen_eV": 1.35, "binding_of_that_frozen_cluster_to_the_slab_eV": 0.79, "distance_to_its_periodic_image_ang": 7.1, "atoms_from_its_middle_ang": ["In -0.85 -1.40 -0.03", "In 0.85 1.40 0.03"], "nearest_slab_atoms_ang": ["F 0.55 1.05 -2.42", "F 0.48 -1.92 -2.31", "F -1.99 -0.49 -2.31", "F -2.02 -3.41 -2.37"]}}, "lone_adatom": {"binding_against_the_free_atom_eV": {"r²SCAN+rVV10": 0.91, "RPBE": 0.74, "PBEsol": 0.92}, "in_r²SCAN+rVV10": {"each_atom's_nearest_in_the_slab_ang": ["F 2.47, F 2.47, F 2.47"], "heights_over_the_clean_slab's_highest_atom_but_H_ang": [1.98], "largest_move_of_a_slab_atom_but_H_ang": 0.2, "bader_charge_e": 0.88, "atoms'_Hirshfeld_moments_muB": [0.0], "moment_of_the_cell_muB": 0.0, "work_function_eV": 2.81}}, "free_atom's_unpaired_electrons": {"r²SCAN+rVV10": 1.0, "RPBE": 1.0, "PBEsol": 1.0}, "clean_slab_in_r²SCAN+rVV10": {"work_function_eV": 4.28}, "run_times": ["relaxations with a learned potential, and not DFT, 5 runs (109 to 110 atoms): 1 to 22 s each on one shared H100.", "search for a cluster's structures on the learned potential PET-MAD-S v1.6.0, 2 runs (109 to 110 atoms): 273 to 384 s each on 8 vCPUs (AMD EPYC, Intel Xeon).", "search for a cluster's structures on the learned potential PET-OMat-S v1.0.0, 2 runs (109 to 110 atoms): 131 to 390 s each on 8 vCPUs (AMD EPYC).", "r²SCAN+rVV10 points of a first look at a cluster, in the DFT code, 6 runs (109 to 110 atoms): 11 to 16 s each on one H100.", "r²SCAN+rVV10 points of a first look at a cluster (first steps chosen on PET-MAD-S v1.6.0, corrected to them), in the DFT code, 5 runs (109 to 110 atoms): 19 to 29 s each on one H100.", "r²SCAN+rVV10 points of a first look at a cluster (first steps chosen on PET-OMat-S v1.0.0, corrected to them), in the DFT code, 14 runs (109 to 110 atoms): 17 to 37 s each on one H100.", "r²SCAN+rVV10 points that relax a cluster (first steps chosen on PET-MAD-S v1.6.0, corrected to them), in the DFT code, 3 runs (110 atoms): 23 to 47 s each on one H100.", "r²SCAN+rVV10 points that relax a cluster, with the search for lower states, in the DFT code, 4 runs (109 to 110 atoms): 46 to 124 s each on one H100.", "RPBE points that relax a cluster, with the search for lower states, in the DFT code (110 atoms): 48 s on one H100.", "PBEsol points that relax a cluster, with the search for lower states, in the DFT code (110 atoms): 54 s on one H100.", "r²SCAN+rVV10 single points of a cluster lifted off its slab, with the search for lower states, in the DFT code (2 atoms): 13 s on one H100.", "r²SCAN+rVV10 relaxation of a clean slab (108 atoms): 663 s on 16 vCPUs (AMD EPYC).", "test of whether clusters break a slab's bonds, on the learned potential PET-MAD-S v1.6.0 (112 atoms): 92 s on 4 vCPUs (Intel Xeon).", "test of whether clusters break a slab's bonds, on the learned potential PET-OMat-S v1.0.0 (112 atoms): 71 s on 4 vCPUs (Intel Xeon).", "drawing of a cluster's random starts, 8 runs (109 to 112 atoms): 3 to 4 s each on 4 vCPUs (AMD EPYC, Intel Xeon).", "r²SCAN+rVV10 points that relax a cluster (first steps chosen on PET-OMat-S v1.0.0, corrected to them), in the DFT code, 4 runs (109 atoms): 17 to 38 s each on one H100.", "r²SCAN+rVV10 points that relax a cluster, with the search for lower states (first steps chosen on PET-OMat-S v1.0.0, corrected to them), in the DFT code, 2 runs (109 atoms): 59 to 61 s each on one H100.", "RPBE relaxation of a clean slab, 2 runs (108 atoms): 31 to 391 s each on 16 vCPUs (AMD EPYC).", "RPBE points that relax a cluster, with the search for lower states (first steps chosen on PET-OMat-S v1.0.0, corrected to them), in the DFT code, 2 runs (109 atoms): 44 to 67 s each on one H100.", "PBEsol relaxation of a clean slab, 2 runs (108 atoms): 29 to 458 s each on 16 vCPUs (AMD EPYC).", "PBEsol points that relax a cluster, with the search for lower states (first steps chosen on PET-OMat-S v1.0.0, corrected to them), in the DFT code, 2 runs (109 atoms): 42 to 44 s each on one H100.", "r²SCAN+rVV10 single point of a clean slab, with the search for lower states, in the DFT code (108 atoms): 564 s on 16 vCPUs (AMD EPYC).", "r²SCAN+rVV10 states of a free atom in the DFT code (1 atoms): 224 s on 8 vCPUs (AMD EPYC).", "RPBE single point of a clean slab, with the search for lower states, in the DFT code (108 atoms): 277 s on 16 vCPUs (AMD EPYC).", "RPBE states of a free atom in the DFT code (1 atoms): 85 s on 8 vCPUs (Intel Xeon).", "PBEsol single point of a clean slab, with the search for lower states, in the DFT code (108 atoms): 286 s on 16 vCPUs (AMD EPYC).", "PBEsol states of a free atom in the DFT code (1 atoms): 118 s on 8 vCPUs (AMD EPYC)."]}